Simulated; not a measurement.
{"property": "local vibrational modes of a defect", "host": "hafnon, HfSiO₄", "formula": "HfSiO4", "defect": "P on a site of Si paired with Ti on a site of Hf", "symbol": "P_Si–Ti_Hf", "charge": "-3", "space_group_of_the_host": "I4_1/amd", "series": ["Local modes of P on a site of Si paired with another defect, in hafnon, HfSiO₄", "Local modes of P_Si–Ti_Hf in hafnon, HfSiO₄, by charge", "Local modes of P_Si–Ti_Hf(-3) across hosts"], "method": "Every value is calculated by DFT, and not measured, in the plane-wave PAW program VASP 6.6.1, and is in the meta-GGA r²SCAN unless it's under another method's name. The cell has 96 sites, on the lattice of r²SCAN in our DFT code, with one mean-value k-point, a cutoff of 500 eV and the PAW files Hf_sv_GW, O_GW_new, P_GW, Si and Ti_sv_GW. Its charge has a uniform background, and its forces no correction for that. Each run began with a rough one in PBEsol, from neutral atoms, whose mismatch in charge can set off a BRMIX warning there. The form and spin that it starts from were the lowest at this charge in HSE06, in a search of many sites, shapes and spins in our DFT code, on an earlier build, in which this charge is stable for some Fermi levels. That leaves out states whose carrier spreads into the host's bands. Such a search misses a lower form in about 4% of cases. r²SCAN relaxed that start, and moved the light atom (P#1) by ±0.02 Å along three axes. The other force constants began as the perfect supercell's in r²SCAN, with guessed springs for new bonds. Those that a local mode needs were then calculated, by further moves along it, until at least 95% of it lay along calculated moves. That analysis is by our own code. To compare methods, the screened hybrid HSE06 and the GGAs PBEsol and RPBE were each set to relax the defect in that cell, and to move one light atom there along its stiffest axis. All keep that one lattice. Each method's own would change its values. There is no dispersion term, spin–orbit coupling, temperature or zero-point expansion of the lattice.", "lab_check": "For modes of heavier atoms, r²SCAN passed a check against 45 measured lines in semiconductors, with none in an oxide. It found no mode for one. Its harmonic values of the rest were 2.0% off on average and 9% at worst, and its changes between defects in one host were 8% off, with the right sign in 269 of the 270 that were over 3%. HSE06 was about 2% off, and PBEsol and RPBE 3 to 4% too low. Over both H and heavier atoms, 45 isotope shifts were 4.6% off. Most of the measured lines were read in abstracts, reviews and tables, and no mode in a gap of the host's bands was among them.", "known_error": "In 95 defects in oxides, nitrides and other crystals with wide gaps, a cell of about twice this size changed local modes by 0.5% on average and 2.6% at most, but for one that relaxed otherwise. A 2×2×2 k-mesh changed those of about 120 defects by 0.2% on average and 3% at most. Harder PAW files at 950 eV changed 115 defects' modes by 0.5% on average and 7% at most. Moving every atom changed three defects' by at most 0.2%. A mode near a band's edge can count as local in one cell and not in another, and one can be missed if it's weakly localised, above all in a gap, or if it lies mostly on a displaced neighbour. Under 1,000 cm⁻¹ HSE06's values, which come from its forces, are now and then rough. ", "definitions": "A local mode here lies outside the perfect crystal's phonon bands (over 1% above their top, or in a gap and 2.5% clear of them), and has at least 30% of its kinetic energy on the light atoms and their neighbours. The defect's other atoms may have modes of their own, which are given apart, and only where they were calculated and lie over 2% above the bands. The point group is that of the atoms within about 3 Å of the defect, to 0.05 Å. Modes that it makes degenerate are given as one, at their mean, since the cell's shape and its k-points can split them, and can lower the point group too. Wavenumbers are harmonic unless they're called anharmonic, and are for each element's commonest isotope. Whether a mode shows in infrared absorption or Raman scattering isn't calculated. A light atom's force constants and own wavenumbers are with every other atom held, along its three principal axes, and aren't lines of a spectrum. Its quartiles are those of the wavenumbers among which its kinetic energy along that axis is shared once all atoms move. Inside the host's bands these are rough, since they rest mostly on the perfect crystal's force constants, and are no sharp lines. A small v is a vacancy.", "notes": ["In the run with a net spin of 0 μB the energy stopped changing before the density was self-consistent, so that energy is rough."], "structure_in_r²SCAN": {"shape": "One P lies between the sites, with 3 O at 1.56 to 1.60 Å and 1 Si at 2.33 Å. One Ti lies on an 8-fold site of Hf, with 7 O at 2.09 to 2.44 Å. A 4-fold site of Si is empty, 1.05 Å from the P and 3.22 Å from the Ti. Those two atoms are 2.88 Å apart.", "point_group": "C1", "atoms_Å": {"P#1": "0.000 0.000 0.000", "O#2": "1.271 0.859 -0.257", "O#3": "-1.222 0.843 -0.522", "O#4": "-0.099 -0.319 1.569", "Si#5": "-0.035 -2.124 -0.960", "Ti#6": "-0.155 0.948 -2.714"}, "largest_force_left_eV/Å": 0.006}, "electrons_in_r²SCAN": {"net_spin_μB": 2, "moments_in_the_atoms'_spheres_μB": {"Ti#6": 1.5}, "least_gap_within_one_spin_at_the_k_point_eV": 0.51, "energies_of_other_net_spins_above_it_unrelaxed_eV": {"0 μB, with every electron paired (opposed spins weren't tried, and may lie lower)": 1.36, "4 μB": 4.24}}, "top_of_the_host's_phonon_bands_in_r²SCAN": "1117 cm⁻¹, from the force constants of a perfect cell of 180 sites. Those lack the long-range field of the longest longitudinal optical waves, which may lie higher, or in a gap. Without that field a gap among the optical bands can also close, and a mode in it then isn't listed.", "local_modes": "In r²SCAN none was found about P#1, whose motion is shared among the host's own modes, or only weakly localised.", "light_atoms_in_r²SCAN": [{"atom": "P#1", "neighbours_Å": {"O#2": 1.555, "O#3": 1.573, "O#4": 1.604, "Si#5": 2.331}, "principal_axes": [{"axis": "0.93 0.36 -0.09", "force_constant_eV/Å²": 49.1, "own_wavenumber_cm⁻¹": 657, "quartiles_cm⁻¹": [300, 480, 940]}, {"axis": "0.33 -0.68 0.65", "force_constant_eV/Å²": 47.6, "own_wavenumber_cm⁻¹": 646, "quartiles_cm⁻¹": [350, 520, 860]}, {"axis": "0.18 -0.63 -0.75", "force_constant_eV/Å²": 35.1, "own_wavenumber_cm⁻¹": 555, "quartiles_cm⁻¹": [320, 430, 670]}]}], "own_wavenumber_of_P#1_along_its_stiffest_axis": {"by_method_cm⁻¹": {"r²SCAN": 657, "HSE06": 668, "PBEsol": 636, "RPBE": 634}, "methods'_range_as_%_of_their_mean": 5.2}, "bonds_by_method_Å": {"mean from P#1 to O#2, O#3 and O#4": {"r²SCAN": 1.578, "HSE06": 1.575, "PBEsol": 1.59, "RPBE": 1.594}}, "host_crystal": {"primitive_cell_Å": ["3.2906 3.2906 2.9854", "-3.2906 -3.2906 2.9854", "3.2906 -3.2906 -2.9854"], "supercell_matrices": {"96 sites": [[-2, 0, 0], [0, 0, -2], [-2, -2, -2]]}}, "run_times": ["r²SCAN relaxation, force constants and local modes, in VASP, in the small cell (96 atoms): 12,609 s on 16 vCPUs (AMD EPYC).", "HSE06 relaxation and displacements, in VASP, in the small cell (96 atoms): 18,480 s on 32 vCPUs (Intel Xeon).", "PBEsol relaxation and displacements, in VASP, in the small cell (96 atoms): 2,443 s on 16 vCPUs (Intel Xeon).", "RPBE relaxation and displacements, in VASP, in the small cell (96 atoms): 4,153 s on 16 vCPUs (AMD EPYC).", "r²SCAN single point at another spin, in VASP, in the small cell (96 atoms): 1,062 s on 16 vCPUs (Intel Xeon).", "r²SCAN single point at another spin, in VASP, in the small cell, begun again by direct minimisation as density mixing had failed (96 atoms): 2,264 s on 16 vCPUs (AMD EPYC)."]}